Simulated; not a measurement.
{"series": "Defects on a site of O in polar orthorhombic HfO2, at the charge -1", "what_changes": "the guest", "about": "These values are gathered from the members' own records, and the series may have further members that aren't given here. A pair of members is compared in the methods that have both. The methods disagree on it if two put it in opposite orders, each by more than any stated margin, and it's otherwise too close to tell if one is within that margin. Signs are counted likewise. A percentage is null where the mean size is within the margin. Agreement between methods doesn't show that they're right.", "quantities": [{"quantity": "the relaxation volume with the Fermi level tied to the valence band's edge, in Å³", "methods_and_checks": ["Plane-wave PAW DFT, from supercells' stresses, with each method on its own lattice. Against measurements, and as a share of their mean size, HSE06 missed the volumes of 12 dopants in Si, Ge, GaAs and diamond by 20% on average, the pressure shifts of 16 levels in Si, Ge, GaAs and InP by 19%, and the traceless dipoles of 6 defects in Si and diamond by 26%, with every clear sign right. Most of those levels' shifts are largely the band's own. No other host was checked, and so no oxide or nitride."], "members": [{"member": "C on a site of O", "HSE06": 5.1, "DD-r²SCAN": 5.3, "r²SCAN": 5.1}, {"member": "F on a site of O", "HSE06": 4.5, "DD-r²SCAN": 4.3, "r²SCAN": 4.5}, {"member": "N on a site of O", "HSE06": 2.7, "DD-r²SCAN": 2.9, "r²SCAN": 2.8}], "agreement": {"margin": 0.7, "all methods": {"on_each_member's_sign": {"agree": 3, "disagree": 0}, "on_each_pair's_order": {"agree": 2, "disagree": 0, "too_close_to_tell": 1}}, "DD-r²SCAN against HSE06": {"on_each_member's_sign": {"agree": 3, "disagree": 0}, "on_each_pair's_order": {"agree": 2, "disagree": 0, "too_close_to_tell": 1}, "mean_difference": 0.0667, "mean_absolute_difference_as_percent_of_the_mean_size": 4.9, "mean_absolute_difference_in_changes_between_members_as_percent_of_their_mean_size": 16.7}, "r²SCAN against HSE06": {"on_each_member's_sign": {"agree": 3, "disagree": 0}, "on_each_pair's_order": {"agree": 2, "disagree": 0, "too_close_to_tell": 1}, "mean_difference": 0.0333, "mean_absolute_difference_as_percent_of_the_mean_size": 0.8, "mean_absolute_difference_in_changes_between_members_as_percent_of_their_mean_size": 4.2}}}]}